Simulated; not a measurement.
{"formula": "Hf4AuSi4", "space_group": "C2/m", "property": "orbital make-up of the electronic states", "method": {"name": "r²SCAN, with Löwdin's projections of the states", "program": "our DFT code", "known_error": "In our tests on 61 crystals, our DFT code and VASP agreed within 0.05 eV on a centre and 1 point on a share nine times in ten, but another choice of orbitals often changes a share by 10 to 60% of itself, and typically moves a centre by 0.1 eV, or by 0.3 for an early metal's d and 0.7 for a metal's p."}, "notes": ["Our DFT code projects the states on free atoms' orbitals, made orthogonal by Löwdin's method, and our own script averages over energy, so counts and shares are approximate.", "A shell's centre is the mean energy of the middle 80% of its filled states, over all its element's atoms, and its marks are the means around their 10% and 90% points. Its count includes its share of the bonds, so a formally empty shell has one too.", "Energies are from the Fermi level, and states are counted down to −12 eV, or −17 for Hf 5d and Si 3p. A shell may have gaps between its marks, so its centre is a mean and needn't be a level. Weight in a distant band can pull a mark far out, and the centre too.", "Densities of states are of both spins, and are converged to about 5%, except beside narrow peaks and in dips. Those at the Fermi level are averaged over about 0.1 eV, so beside a steep edge they take in its tail.", "The rest of the states lies in shells that aren't named, such as most elements' outer s, or in no orbital, as between the atoms. Most metals' empty p shells aren't projected on, so their neighbours' counts and shares take in part of that weight.", "These states are calculated without spin–orbit coupling, which would split Au 5d and Hf 5d."], "values": {"filled_shells": {"Hf 5d": {"electrons_per_atom": 3.3, "centre_eV": -2.58, "lower_mark_eV": -7.3, "upper_mark_eV": -0.5}, "Au 5d": {"electrons_per_atom": 9.4, "centre_eV": -6.18, "lower_mark_eV": -7.6, "upper_mark_eV": -3.9}, "Si 3p": {"electrons_per_atom": 3.0, "centre_eV": -4.19, "lower_mark_eV": -8.2, "upper_mark_eV": -1.6}}, "states_at_the_fermi_level_per_eV_per_atom": 0.36, "mean_states_per_eV_per_atom_in_ranges_from_the_fermi_level": {"−1.5 to 0 eV": 0.48, "−0.3 to 0 eV": 0.43, "0 to 0.3 eV": 0.3, "0 to 1.5 eV": 0.33}, "shares_at_the_fermi_level_percent": {"Hf 5d": 74, "Si 3p": 14, "Au 5d": 4, "the rest": 8}, "states_at_the_fermi_level_per_eV_per_atom_of_its_element": {"Hf 5d": 0.6, "Au 5d": 0.14, "Si 3p": 0.11}}, "structure": {"cell": {"a": 9.756, "b": 3.799, "c": 8.813, "beta": 110.73}, "sites": [["Hf", "4i", 0.1072, 0, 0.3836], ["Hf", "4i", 0.2463, 0, 0.8376], ["Au", "2a", 0, 0, 0], ["Si", "4i", 0.3833, 0, 0.3887], ["Si", "4i", 0.4579, 0, 0.1606]], "relaxed_in": "r²SCAN", "starting_structure": "a guess, made by putting other elements into another crystal's structure, and relaxing or resizing it with learned potentials"}, "ground_state": {"method": "r²SCAN", "program": "our DFT code", "energy_above_hull_meV_per_atom": 12, "magnetic_order": "none"}, "repeats": [{"of": "the analysis of the shells", "report": ["Our own script projected VASP's r²SCAN states of our DFT code's structure on free atoms' orbitals, made orthogonal by Löwdin's method, so counts and shares are approximate.", "Filled states per atom, of the shells that this analysis covers, with their centre, and in brackets their mean energies around the 10% and the 90% mark: Hf 5d, 3.3 electrons at −2.58 eV (−7.34 to −0.49); Au 5d, 9.5 electrons at −6.21 eV (−7.67 to −3.92); Si 3p, 3.0 electrons at −4.18 eV (−8.20 to −1.63).", "Energies are from the Fermi level, and states are counted down to −12 eV, or −17 for Hf 5d and Si 3p. A shell may have gaps between its marks, and a little weight in a distant band can pull either one far out."]}, {"of": "the analysis of the Fermi level", "report": ["Our own script projected VASP's r²SCAN states of our DFT code's structure on free atoms' orbitals, made orthogonal by Löwdin's method, so counts and shares are approximate.", "States at the Fermi level, per eV and per atom of each element: Hf 5d 0.619, Au 5d 0.141 and Si 3p 0.114. So the states there are 74% Hf 5d, 4% Au 5d, 14% Si 3p and 8% in other orbitals.", "All the states, of both spins, per eV and atom: 0.370 at the Fermi level. Below it they average 0.427 over 0.3 eV and 0.478 over 1.5 eV, and above it 0.300 and 0.326.", "Within 1.5 eV of the Fermi level, and averaged over about 0.1 eV, that density is highest (0.74) at the lower end of that range. It is lowest (0.13) at +0.45 eV."]}], "notes_on_the_results": {"notes": ["Within 1.5 eV of the Fermi level the density of states, per eV and atom and averaged over about 0.1 eV, is highest (0.74) at the lower end of that range. Within 1.5 eV of the Fermi level it is lowest (0.13) at +0.45 eV."]}, "run_times": {"this_property": ["Our DFT code, r²SCAN single point with density of states (9 atoms, 11×11×11 k-mesh, 19×19×19 k-mesh for the density of states): 2.0 min on 16 vCPUs (AMD EPYC)."]}}